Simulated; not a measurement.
{"formula": "CoAt2", "space_group": "I-42d", "property": "effective masses", "method": {"name": "r²SCAN+rVV10 without spin–orbit coupling or phonons, as the bare bands' conductivity masses, averaged over each edge's carriers at 300 K", "program": "The DFT code and BoltzTraP2 26.3.1", "known_error": "We have no test on magnets or on bands as narrow as its electrons', whose masses depend strongly on the functional, and whose real carriers often hop as small polarons."}, "notes": ["A carrier's mass is the harmonic mean over directions.", "The distance to the next band is the least at one k-point, among the states within 0.1 eV of the edge.", "Spin–orbit coupling on its heavy atoms can change the masses markedly.", "The moments are held in their order, which a real crystal may have lost at 300 K. Another order, even of nearly the same energy, can halve or double a heavy mass.", "Coordinates of k are in the reciprocal axes of the conventional cell.", "The remaining notes are on the crystal's structure and ground state.", "Nearly all the compounds of At from which the hull is built are copies of like elements' compounds, so a missing competing phase is likelier than usual.", "Spin–orbit coupling, left out unless a result names it, is strong in At. In our r²SCAN tests it raised four astatides' formation energies by 0.2 eV per At atom, lowered KAtF₄'s by as much, and narrowed the astatides' gaps by up to 0.9 eV.", "Without a U, the gap in r²SCAN+rVV10 of a compound with moments on an open d shell can be several times too narrow.", "With spin–orbit coupling a gap in r²SCAN+rVV10 is usually too narrow, so it needn't be nearer the real one than the gap without.", "r²SCAN+rVV10 can choose the wrong magnetic order, or give one to a crystal that really has none."], "caution": "Some of these results are doubtful; see the notes after them.", "structure": {"cell": {"a": 6.259, "c": 11.59}, "sites": [["Co", "4a", 0, 0, 0], ["At", "8d", 0.2554, 0.25, 0.125]], "relaxed_in": "r²SCAN+rVV10", "starting_structure": "a guess, made by putting other elements into another crystal's structure, with its cell estimated from like compounds, by learned potentials and a fit to DFT's volumes"}, "values": {"electron_mass_mₑ": 4.9, "electron_masses_by_direction_mₑ": {"in the ab plane": 4.5, "along c": 6.0}, "electron_density_of_states_mass_mₑ": 12, "effective_density_of_conduction_states_at_300_K_per_cm3": 1.1e+21, "conduction_bottom_at": "near k = (0.2, 0.2, 1)", "distance_to_the_next_conduction_band_of_its_spin_eV": 0.0, "hole_mass_mₑ": 2.3, "hole_masses_by_direction_mₑ": {"in the ab plane": 2.0, "along c": 3.4}, "hole_density_of_states_mass_mₑ": 3.9, "effective_density_of_valence_states_at_300_K_per_cm3": 1.9e+20, "valence_top_at": "zone-boundary point k = (0.5, 0.5, 0)", "distance_to_the_next_valence_band_of_its_spin_eV": 0.03}, "ground_state": {"method": "r²SCAN+rVV10", "program": "dft", "energy_above_hull_meV_per_atom": 0, "magnetic_order": "antiferromagnetic"}, "notes_on_the_results": {"notes": ["The gap of these bands, 1.36 eV, is well under HSE06's, 2.77, but HSE06 can overstate the gaps of such compounds, so either may be the nearer."]}, "run_times": {"this_property": ["r²SCAN+rVV10 single point with band energies, 5 runs (6 atoms, 200 k-points, spin-polarised): from 46 s (bands at 39 k-points) to 2.9 min (bands at 320 k-points) on 16 vCPUs (Intel Xeon), summing to 10 min.", "BoltzTraP2, band interpolation and Boltzmann transport (6 atoms, 12 bands, 537 irreducible k-points): 7 s on 4 vCPUs (AMD EPYC).", "Together these used 2.7 vCPU-hours."]}}